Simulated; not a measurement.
{"formula": "Cs3Cm(PO4)2", "space_group": "P-3m1", "property": "effective masses", "method": {"name": "r²SCAN without spin–orbit coupling or phonons, as the bare bands' conductivity masses, averaged over each edge's carriers at 300 K", "program": "The DFT code and BoltzTraP2 26.3.1"}, "notes": ["A carrier's mass is the harmonic mean over directions.", "The distance to the next band is the least at one k-point, among the states within 0.1 eV of the edge.", "The masses are averaged over magnetic domains.", "The moments are held in their order, which a real crystal may have lost at 300 K. Another order, even of nearly the same energy, can halve or double a heavy mass.", "Values are capped at 50 mₑ. A heavier mass is only rough, and the interpolation's noise can make it far too light.", "In reality an actinide's 5f bands are much changed by spin–orbit coupling and by correlation, which are left out, so the figures for any edge that is made of them are only a rough guide.", "The remaining notes are on the crystal's structure and ground state.", "Nearly all the compounds of Cm from which the hull is built are copies of like elements' compounds, so a missing competing phase is likelier than usual.", "The gap in r²SCAN is typically 20 to 30% too narrow, by our tests.", "With spin–orbit coupling a gap in r²SCAN is usually too narrow, so it needn't be nearer the real one than the gap without.", "r²SCAN can choose the wrong magnetic order, or give one to a crystal that really has none."], "caution": "Some of these results are doubtful; see the notes after them.", "structure": {"cell": {"a": 5.875, "c": 8.607}, "sites": [["Cs", "1a", 0, 0, 0], ["Cs", "2d", "1/3", "2/3", 0.2323], ["Cm", "1b", 0, 0, 0.5], ["P", "2d", "1/3", "2/3", 0.7159], ["O", "2d", "1/3", "2/3", 0.8929], ["O", "6i", 0.1896, 0.8104, 0.6546]], "relaxed_in": "r²SCAN", "starting_structure": "a guess, made by putting other elements into another crystal's structure, with its cell estimated from like compounds, by learned potentials and a fit to DFT's volumes"}, "values": {"electron_mass_mₑ": "over 50", "electron_masses_by_direction_mₑ": {"in the ab plane": "over 50", "along c": "over 50"}, "electron_density_of_states_mass_mₑ": 25, "effective_density_of_conduction_states_at_300_K_per_cm3": 3.1e+21, "distance_to_the_next_conduction_band_of_its_spin_eV": 0.19, "hole_mass_mₑ": 10, "hole_masses_by_direction_mₑ": {"in the ab plane": 7.8, "along c": 26}, "hole_density_of_states_mass_mₑ": 11, "effective_density_of_valence_states_at_300_K_per_cm3": 8.9e+20, "distance_to_the_next_valence_band_of_its_spin_eV": 0.13}, "ground_state": {"method": "r²SCAN", "program": "dft", "energy_above_hull_meV_per_atom": 0, "magnetic_order": "antiferromagnetic", "kind_of_order_is_decided_in_this_method": false}, "notes_on_the_results": {"notes": ["Electrons: 1800 mₑ in the ab plane and 2600 along c, with a harmonic mean of 2000. Their density-of-states mass, with all bands and valleys, is 24.6 mₑ. At the edge's own wavevector, the next band of its spin lies 0.21 eV higher. Among the states within 0.1 eV of the edge, that vertical distance falls to about 0.19 eV.", "HSE06 puts a band edge in another valley, so the masses may differ from these.", "The magnetic cell is twice as large as the crystal's primitive cell. That folds the bands, so the next band can be the same one, brought from another wavevector.", "The remaining notes are on the crystal's structure and ground state.", "The magnetic order is undecided, since the lowest states are too close to rank with confidence.", "The gap depends on the order: in r²SCAN and on the same k-points, another state, with a net moment of 7.0 μB per formula unit, has a gap that is 0.08 eV narrower."], "on_the_method": {"known_error": "We have no test on magnets or on bands as narrow as its electrons' and holes', whose masses depend strongly on the functional, and whose real carriers often hop as small polarons."}}, "run_times": {"this_property": ["r²SCAN single point with band energies, 5 runs (28 atoms, 144 k-points, spin-polarised): from 3.3 min (bands at 1 k-point) to 12 min (bands at 320 k-points) on 16 vCPUs (Intel Xeon), summing to 33 min.", "BoltzTraP2, band interpolation and Boltzmann transport (28 atoms, 24 bands, 164 irreducible k-points): 5 s on 4 vCPUs (AMD EPYC).", "Together these used 8.7 vCPU-hours."]}}